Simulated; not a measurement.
{"material": "amorphous Al₇₃Si₂₀Ti₇ oxide", "family": "silicate, aluminate and oxynitride glasses", "design": {"Al": 73, "Mg": 0, "Sr": 0, "La": 0, "Y": 0, "Sc": 0, "Ta": 0, "Ti": 7, "nitrogen": 0}, "nominal_atomic_percent": {"Al": 27.7, "Si": 7.59, "Ti": 2.66, "O": 62.05}, "method": "One small cell of this glass, which a learned potential quenched from the melt. r²SCAN in the DFT code relaxed the atoms without spin, in a cell whose volume the potential had set, and HSE06 was run on the result. A gap lies between a cell's highest filled and lowest empty levels at Γ, so tail and defect states count. The formation energy is from the elements' crystals and O₂ and N₂ molecules, with no correction. The quench is many orders of magnitude faster than any real melt's, and the glass has no hydrogen or pores, so a deposited film may be denser or lighter. This composition may crystallise or unmix when it is really melted.", "check_against_measurements": "None of these values has been checked against measurements.", "atoms_in_the_cell": {"Al": 22, "O": 49, "Si": 6, "Ti": 2}, "shows_crystalline_order": false, "formation_energy_ev_per_atom": -3.077, "r2scan_gap_ev": 3.225, "hse06_gap_ev": 4.567, "relaxation": {"converged": true, "steps": 8, "energy_change_ev": -0.12, "largest_force_left_ev_per_angstrom": 0.022}, "structure_from_the_learned_potential": {"cubic_cell_side_angstrom": 9.862, "positions_angstrom": {"Al": [[2.848, 2.343, 9.279], [5.306, 8.69, 5.785], [0.659, 4.382, 7.688], [5.893, 4.392, 2.804], [0.45, 0.807, 0.311], [4.958, 1.663, 4.354], [8.29, 4.778, 0.567], [6.516, 4.11, 5.734], [2.086, 2.334, 5.373], [9.357, 5.946, 2.731], [3.564, 6.15, 0.939], [7.643, 1.11, 4.719], [1.186, 4.726, 0.392], [1.633, 8.123, 1.618], [2.452, 1.127, 2.523], [0.922, 7.581, 8.882], [4.255, 6.087, 4.796], [4.504, 8.691, 2.897], [9.274, 3.86, 5.119], [7.631, 9.419, 2.4], [0.409, 8.693, 3.963], [6.398, 6.953, 1.327]], "O": [[5.977, 7.397, 6.783], [4.577, 3.19, 2.855], [9.211, 5.326, 4.269], [5.798, 5.167, 4.453], [2.744, 4.529, 1.442], [9.365, 1.832, 1.395], [1.879, 8.405, 7.526], [4.236, 6.306, 9.183], [8.924, 2.509, 3.963], [7.218, 2.212, 8.433], [2.076, 2.66, 3.447], [7.486, 9.556, 8.154], [8.286, 9.211, 0.802], [1.5, 9.572, 2.836], [5.529, 4.524, 7.179], [8.637, 9.393, 3.883], [4.623, 7.771, 4.376], [6.147, 8.442, 2.252], [1.708, 6.521, 0.314], [1.102, 8.994, 0.195], [3.344, 6.43, 6.246], [6.754, 4.91, 9.434], [7.928, 6.231, 1.679], [7.375, 3.681, 1.934], [4.064, 0.556, 3.077], [9.662, 1.172, 8.604], [2.593, 1.09, 8.16], [9.495, 4.629, 9.128], [9.846, 4.638, 1.666], [6.559, 7.54, 9.528], [1.903, 3.778, 8.865], [8.444, 1.196, 6.244], [0.92, 3.515, 6.095], [4.002, 9.397, 6.606], [3.087, 5.163, 3.899], [1.049, 6.124, 7.447], [2.095, 1.574, 0.853], [9.065, 7.511, 8.764], [7.17, 1.224, 2.723], [1.151, 7.735, 5.187], [1.678, 0.649, 5.732], [3.391, 7.776, 1.816], [5.198, 5.745, 1.807], [6.432, 2.623, 4.773], [8.117, 4.142, 6.373], [3.799, 2.389, 5.426], [6.041, 0.184, 4.908], [4.526, 2.779, 9.496], [0.396, 7.42, 2.658]], "Si": [[2.55, 0.037, 6.983], [1.901, 7.081, 6.419], [7.902, 8.475, 9.256], [8.272, 1.1, 7.816], [8.312, 2.388, 2.44], [3.085, 3.901, 2.937]], "Ti": [[5.949, 3.427, 8.67], [5.68, 6.293, 8.163]]}}, "structure_relaxed_by_dft": {"cubic_cell_side_angstrom": 9.862, "positions_angstrom": {"Al": [[2.863, 2.349, 9.249], [5.295, 8.65, 5.809], [0.636, 4.399, 7.67], [5.873, 4.383, 2.799], [0.456, 0.827, 0.309], [4.948, 1.59, 4.477], [8.311, 4.793, 0.581], [6.521, 4.085, 5.746], [2.083, 2.351, 5.377], [9.401, 5.952, 2.74], [3.56, 6.161, 0.929], [7.645, 1.093, 4.729], [1.186, 4.743, 0.363], [1.632, 8.146, 1.595], [2.479, 1.151, 2.519], [0.922, 7.6, 8.851], [4.238, 6.062, 4.808], [4.505, 8.681, 2.924], [9.282, 3.888, 5.109], [7.634, 9.426, 2.407], [0.429, 8.716, 3.951], [6.419, 6.955, 1.358]], "O": [[5.939, 7.349, 6.818], [4.549, 3.219, 2.82], [9.299, 5.36, 4.286], [5.78, 5.129, 4.466], [2.728, 4.559, 1.436], [9.351, 1.838, 1.399], [1.857, 8.425, 7.488], [4.25, 6.285, 9.164], [8.915, 2.528, 3.97], [7.196, 2.187, 8.361], [2.086, 2.673, 3.443], [7.481, 9.53, 8.153], [8.277, 9.194, 0.819], [1.498, 9.605, 2.798], [5.543, 4.491, 7.211], [8.648, 9.392, 3.88], [4.63, 7.738, 4.385], [6.149, 8.444, 2.274], [1.72, 6.541, 0.286], [1.106, 9.013, 0.17], [3.322, 6.404, 6.247], [6.766, 4.884, 9.47], [7.943, 6.23, 1.705], [7.383, 3.69, 1.971], [4.06, 0.545, 3.139], [9.636, 1.176, 8.62], [2.573, 1.116, 8.108], [9.499, 4.632, 9.123], [9.86, 4.653, 1.651], [6.563, 7.519, 9.546], [1.906, 3.793, 8.846], [8.466, 1.151, 6.242], [0.917, 3.527, 6.089], [3.965, 9.437, 6.508], [3.051, 5.182, 3.89], [1.022, 6.149, 7.425], [2.105, 1.597, 0.841], [9.066, 7.504, 8.797], [7.173, 1.223, 2.752], [1.202, 7.73, 5.132], [1.64, 0.668, 5.69], [3.391, 7.782, 1.817], [5.199, 5.764, 1.81], [6.415, 2.579, 4.821], [8.127, 4.152, 6.356], [3.786, 2.394, 5.479], [6.06, 0.134, 4.942], [4.531, 2.779, 9.49], [0.4, 7.447, 2.63]], "Si": [[2.519, 0.056, 6.933], [1.892, 7.087, 6.401], [7.904, 8.466, 9.276], [8.264, 1.063, 7.805], [8.308, 2.383, 2.453], [3.079, 3.926, 2.929]], "Ti": [[5.963, 3.401, 8.681], [5.717, 6.255, 8.207]]}}, "run_times": ["a learned potential's quench at 7 K/ps in LAMMPS, 4 melts to a run, 4 runs (398 to 403 atoms): 3,760 to 4,014 s each on 4 vCPUs (AMD EPYC, Intel Xeon).", "a learned potential's quench of 6 small cells in LAMMPS (79 atoms): 216 s on 4 vCPUs (Intel Xeon).", "r²SCAN relaxation, 6 runs (79 atoms): 18 to 37 s each on 16 vCPUs (AMD EPYC).", "r²SCAN single point, 6 runs (79 atoms): 6 to 11 s each on 16 vCPUs (AMD EPYC, Intel Xeon).", "HSE06 single point, 6 runs (79 atoms): 13 to 31 s each on 16 vCPUs (AMD EPYC, Intel Xeon)."]}